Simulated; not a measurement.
{"property": "nucleation of a metal on a surface: a small cluster, flat against heaped", "metal": "Ag", "atoms": 2, "substrate": "Cu(111)", "series": ["Ag clusters on Cu(111), by the number of atoms", "Clusters of 2 atoms on Cu(111), by the metal", "Clusters of 2 Ag atoms, by the substrate"], "slab": "The slab was cut from the bulk crystal, and its lowest 32 atoms are held. Its cell has 64 atoms.", "method": "Plane-wave PAW DFT, with a dipole correction, a 3×3 k-mesh and 0.15 eV of Gaussian smearing, from which the energies are extrapolated to none. r²SCAN+rVV10 (cutoff 450 eV) chose the structures. RPBE (420 eV) and PBEsol (420 eV) relaxed those again wherever they give a value, with no wider search. Each of these has its own lattice constant. In the DFT code each final energy had a search for lower electronic states with collinear spins, which doesn't try every magnetic order. There is no spin–orbit, zero-point or thermal term, and no vibrations were calculated. The free atom is in each method's lowest state, which needn't be the real atom's.", "search": "The learned potentials PET-MAD-S v1.6.0 and PET-OMat-S v1.0.0 (with D3) relaxed 200 random, grown and altered starts, and any that split or came within 4.3 Å of its periodic image was dropped. r²SCAN+rVV10 at 450 eV on a 2×2 k-mesh shifted off Γ began to relax 9 of their low structures, and went on with 6, of which 2 had the full settings. A potential also chose some of the relaxations' steps, but every structure here ends on DFT's own forces (at most 0.06 eV/Å, or 0.08 in the other relaxed methods).", "definitions": "A cluster is heaped if an atom sits on top of others, or stands over 1.2 Å above one and clearly further from the slab, so an upright one counts. Any other is called flat, and can be tilted, puckered or even three-dimensional. Either may be a saddle. One under which a bond of the slab has parted counts apart, as reacted. Reactions, alloying and defects weren't searched for. But for their difference, the energies are of the lower of flat and heaped, and a positive binding is a gain.", "known_errors": "This method missed our own marks against measurements. In r²SCAN+rVV10, dimers' binding on metals had a median error of 47% (0.09 eV; always guessing the measured median gives 34%), too strong in 6 of 14, with the right sign in 10 of 11 changes over 0.1 eV. Lone atoms' binding, nearly all on metals, had a median error of 26% (0.53 eV; always guessing the measured median gives 15%), too strong in 21 of 26, with the right sign in 48 of 62 changes over 0.1 eV. Whether the flat cluster of six is the lower gave the observed wetting in 50 of 59 pairs, and wrongly said 'wets' in 9 and 'does not wet' in 0, while guessing that metals alone are wetted gets 50. No nitride, silica or passivated face was among these. A search of twice the effort from another seed, on 25 random pairs of this sort, ended over 0.1 eV lower for 8 of 129 structures and as much higher for 1 (by at most 1.2 eV, or 11% of that one's binding against free atoms). It found 6 forms that the first hadn't, and missed 3. With a denser mesh (and a metal one layer thicker) or a wider sheet, the binding per atom of 12 clusters of four against free atoms moved by at most 0.09 eV (2%). Heaped less flat moved by at most 0.11 eV (10% of its mean size), but for one case whose new search missed the lowest heap, by 2.0 eV.", "energies_eV": {"binding per atom, against lone adatoms": {"r²SCAN+rVV10": 0.06, "RPBE": 0.01, "PBEsol": 0.06}, "binding of the last atom, against a lone adatom": {"r²SCAN+rVV10": 0.11, "RPBE": 0.01, "PBEsol": 0.12}, "energy per atom over the bulk metal": {"r²SCAN+rVV10": 0.39, "RPBE": 0.16, "PBEsol": 0.4}, "binding per atom, against free atoms": {"r²SCAN+rVV10": 2.78, "RPBE": 1.85, "PBEsol": 2.69}}, "agreement_on_the_sign": {"binding per atom, against lone adatoms": "too close to tell, as a value is within 0.04 eV of zero"}, "forms_not_found": {"heaped": "Of the heaped structures that r²SCAN+rVV10 followed, 2 became flat."}, "structures_in_r²SCAN+rVV10": {"surface_cell_ang": [[10.07, 0.0], [5.04, 8.72]], "flat": {"shape": "a line", "raised_atoms": 0, "distances_between_neighbours_ang": [2.82], "each_atom's_nearest_in_the_slab_ang": ["Cu 2.55, Cu 2.57, Cu 2.57", "Cu 2.55, Cu 2.58, Cu 2.58"], "heights_over_the_clean_slab's_highest_atom_but_H_ang": [2.07, 2.08], "largest_move_of_a_slab_atom_but_H_ang": 0.05, "bader_charge_e": 0.01, "atoms'_Hirshfeld_moments_muB": [0.0, 0.0], "moment_of_the_cell_muB": 0.0, "work_function_eV": 4.14, "binding_within_the_cluster_lifted_off_and_frozen_eV": 1.57, "binding_of_that_frozen_cluster_to_the_slab_eV": 4.0, "distance_to_its_periodic_image_ang": 7.8, "atoms_from_its_middle_ang": ["Ag 1.22 0.71 -0.01", "Ag -1.22 -0.71 0.01"], "nearest_slab_atoms_ang": ["Cu -0.01 0.00 -2.12", "Cu 2.55 -0.01 -2.09", "Cu 1.26 2.21 -2.09", "Cu -1.27 -2.21 -2.08", "Cu -2.55 0.00 -2.08"]}}, "lone_adatom": {"binding_against_the_free_atom_eV": {"r²SCAN+rVV10": 2.73, "RPBE": 1.85, "PBEsol": 2.62}, "in_r²SCAN+rVV10": {"each_atom's_nearest_in_the_slab_ang": ["Cu 2.54, Cu 2.54, Cu 2.54"], "heights_over_the_clean_slab's_highest_atom_but_H_ang": [2.05], "largest_move_of_a_slab_atom_but_H_ang": 0.03, "bader_charge_e": 0.02, "atoms'_Hirshfeld_moments_muB": [0.0], "moment_of_the_cell_muB": 0.0, "work_function_eV": 4.4}}, "free_atom's_unpaired_electrons": {"r²SCAN+rVV10": 1.0, "RPBE": 1.0, "PBEsol": 1.0}, "bulk_metal_cohesive_energy_eV": {"r²SCAN+rVV10": 3.17, "RPBE": 2.02, "PBEsol": 3.09}, "clean_slab_in_r²SCAN+rVV10": {"work_function_eV": 4.93}, "run_times": ["search for a cluster's structures on the learned potential PET-MAD-S v1.6.0, 2 runs (65 to 66 atoms): 115 to 232 s each on 8 vCPUs (AMD EPYC, Intel Xeon).", "search for a cluster's structures on the learned potential PET-OMat-S v1.0.0, 2 runs (65 to 66 atoms): 40 to 77 s each on 8 vCPUs (Intel Xeon).", "r²SCAN+rVV10 points of a first look at a cluster (first steps chosen on PET-MAD-S v1.6.0, corrected to them), in the DFT code, 7 runs (65 to 66 atoms): 59 to 137 s each on 8 vCPUs (AMD EPYC, Intel Xeon).", "r²SCAN+rVV10 points of a first look at a cluster (first steps chosen on PET-OMat-S v1.0.0, corrected to them), in the DFT code, 7 runs (65 to 66 atoms): 71 to 138 s each on 8 vCPUs (AMD EPYC, Intel Xeon).", "r²SCAN+rVV10 points that relax a cluster (first steps chosen on PET-OMat-S v1.0.0, corrected to them), in the DFT code, 2 runs (66 atoms): 173 to 233 s each on 8 vCPUs (AMD EPYC).", "r²SCAN+rVV10 points that relax a cluster, with the search for lower states (first steps chosen on PET-MAD-S v1.6.0, corrected to them), in the DFT code (66 atoms): 719 s on 16 vCPUs (Intel Xeon).", "r²SCAN+rVV10 points that relax a cluster, with the search for lower states (first steps chosen on PET-OMat-S v1.0.0, corrected to them), in the DFT code, 3 runs (65 to 66 atoms): 326 to 524 s each on 16 vCPUs (AMD EPYC, Intel Xeon).", "RPBE points that relax a cluster, with the search for lower states (first steps chosen on PET-MAD-S v1.6.0, corrected to them), in the DFT code (66 atoms): 202 s on 16 vCPUs (AMD EPYC).", "PBEsol points that relax a cluster, with the search for lower states (first steps chosen on PET-MAD-S v1.6.0, corrected to them), in the DFT code (66 atoms): 421 s on 16 vCPUs (Intel Xeon).", "r²SCAN+rVV10 single points of a cluster lifted off its slab, with the search for lower states, in the DFT code (2 atoms): 32 s on 8 vCPUs (AMD EPYC).", "r²SCAN+rVV10 relaxation of a bulk metal in the DFT code, 2 runs (1 atoms): 8 s each on 8 vCPUs (AMD EPYC).", "r²SCAN+rVV10 relaxation of a clean slab (64 atoms): 299 s on 16 vCPUs (AMD EPYC).", "test of whether clusters break a slab's bonds, on the learned potential PET-MAD-S v1.6.0 (68 atoms): 133 s on 4 vCPUs (AMD EPYC).", "test of whether clusters break a slab's bonds, on the learned potential PET-OMat-S v1.0.0 (68 atoms): 75 s on 4 vCPUs (AMD EPYC).", "RPBE relaxation of a bulk metal in the DFT code, 2 runs (1 atoms): 6 to 8 s each on 8 vCPUs (AMD EPYC).", "RPBE relaxation of a clean slab, 2 runs (64 atoms): 15 to 170 s each on 16 vCPUs (AMD EPYC).", "RPBE points that relax a cluster, with the search for lower states (first steps chosen on PET-OMat-S v1.0.0, corrected to them), in the DFT code (65 atoms): 280 s on 16 vCPUs (Intel Xeon).", "PBEsol relaxation of a bulk metal in the DFT code, 2 runs (1 atoms): 7 to 8 s each on 8 vCPUs (AMD EPYC).", "PBEsol relaxation of a clean slab, 2 runs (64 atoms): 14 to 159 s each on 16 vCPUs (AMD EPYC).", "PBEsol points that relax a cluster, with the search for lower states (first steps chosen on PET-OMat-S v1.0.0, corrected to them), in the DFT code (65 atoms): 149 s on 16 vCPUs (AMD EPYC).", "r²SCAN+rVV10 single point of a clean slab, with the search for lower states, in the DFT code (64 atoms): 285 s on 16 vCPUs (AMD EPYC).", "r²SCAN+rVV10 states of a free atom in the DFT code (1 atoms): 28 s on 8 vCPUs (AMD EPYC).", "RPBE single point of a clean slab, with the search for lower states, in the DFT code (64 atoms): 152 s on 16 vCPUs (AMD EPYC).", "RPBE states of a free atom in the DFT code (1 atoms): 10 s on 8 vCPUs (AMD EPYC).", "PBEsol single point of a clean slab, with the search for lower states, in the DFT code (64 atoms): 147 s on 16 vCPUs (AMD EPYC).", "PBEsol states of a free atom in the DFT code (1 atoms): 9 s on 8 vCPUs (AMD EPYC)."]}